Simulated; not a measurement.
{"property": "ideal tensile strength", "host": "GeTe", "host_structure": "polar rhombohedral", "load": "tension along [2 -1 -1 0]", "series": ["Ideal strengths of polar rhombohedral GeTe", "The ideal strength of polar rhombohedral crystals in tension along [2 -1 -1 0]"], "definition": "The crystal is stretched along [2 -1 -1 0], which is z, with its atoms and the other five stresses relaxed. The x axis is along [0 1 -1 0]. The ideal strength is the first peak of the true stress against the engineering strain, along a path that keeps the cell's periodicity and the symmetry that the load leaves. It is an upper bound for a crystal with no defects, and real ones usually fail far below it.", "method": "r²SCAN, PBEsol and RPBE each relaxed the crystal and followed its own path, in VASP 6.6.1 (a patched build), in a cell of 2 atoms with 5,832 k-points and Gaussian smearing of 0.1 eV. All values are from plane waves to 600 eV and the PAW datasets Ge_d_GW and Te (but Te_GW in HSE06). Stresses were corrected for the basis's Pulay stress. An optimiser of ours relaxed whatever the load's symmetry leaves free, until what was left should change the stress by about 1% or 0.02 GPa, though a point, even the peak, can be some 6% high where the crystal is about to give way. The highest point was then nudged, within that symmetry, and relaxed again more tightly. A fall of under 2% or 0.03 GPa isn't counted as a peak. The peak is the highest calculated point, so its strain can be off by half a step, and its stress can be about 2% low. HSE06 is a single point at r²SCAN's peak, on 125 k-points. Its stress is the slope of its energy along that path, with r²SCAN's change to the finer mesh added, so it only estimates its own peak. The runs had no spin, and at the highest stress a start from parallel moments found no lower state. r²SCAN's path was tested near its highest stress, and further back if it was unstable there. The test took the phonons by finite displacements (Phonopy), at the 16 wavevectors of a supercell of 32 atoms with 36 k-points, and long waves in every direction from the elastic constants under that stress. It misses instabilities at other wavevectors, and any that has healed by that strain. Wavevectors are in the conventional cell's reciprocal vectors. A long wave's stiffness isn't given where a phonon at Γ is imaginary. Gaps are those on the k-mesh. There is no spin–orbit coupling, zero-point motion or temperature.", "known_errors": "On the cases calculated so far, the main method missed its check against published measurements, most of them taken from abstracts or at second hand: the limit in tension should be at least the strength of the best whiskers, nanowires and sheets, and was 2.4 times that at the median of 31 axes. But it was over 10% below in 5, mostly fcc metals along [1 1 0], whose measurements are themselves doubtful. Over all, the order was right in 84% of the pairs whose measurements differ by over 30%. In a sample of cases, a finer k-mesh with less smearing moved most peaks by under 1%, but several metals' by up to 7%. Where a curve pauses, the mesh can also decide whether that pause counts as the first peak, and so change the value severalfold. Single points in a second code, our DFT code, on the same structures gave most peak stresses within 2%, and all over 1 GPa within 6%. Where PBEsol's peak was estimated in the same way as HSE06's, as a test, it missed that functional's own by 1% at the median, but by over 10% in a few cases.", "doubts": ["Some of these results are doubtful; see the notes after them."], "peak_stress_GPa": {"r2SCAN": 8.04, "PBEsol": 8.73, "RPBE": 6.58, "HSE06": 8.37}, "agreement": "The methods span 2.15 GPa, or 27% of their mean size.", "strain_at_the_peak_percent": {"r2SCAN": 20.0, "PBEsol": 17.5, "RPBE": 20.0}, "how_the_path_ends": {"r2SCAN, PBEsol and RPBE": "The stress passes through a smooth peak."}, "earlier_instability": "In r²SCAN the path becomes unstable at very roughly 2.9% strain and 1.91 GPa, which is 24% of its highest stress, by a long elastic wave that runs along about (0.4, 0.9, 0) in x, y and z and moves the atoms along (0, 0, 1). The tests place it only between 1.66 and 3.22 GPa. Beyond that the crystal would leave this path. It may fail there, or turn into a less symmetric form that carries more, which wasn't followed.", "peak_stress_over_modulus_under_this_load_r2SCAN": 0.124, "unstrained_crystal": {"space_group": "R3m (160)", "conventional_cell_to_which_the_indices_refer": {"r2SCAN": {"a_ang": 4.19, "c_ang": 11.051, "gamma": 120.0}, "PBEsol": {"a_ang": 4.164, "c_ang": 10.444, "gamma": 120.0}, "RPBE": {"a_ang": 4.261, "c_ang": 11.35, "gamma": 120.0}}, "modulus_under_this_load_from_the_elastic_constants_r2SCAN_GPa": 65, "the_same_from_a_parabola_through_the_path's_first_three_points_r2SCAN_GPa": 68, "structure_r2SCAN": {"cell_ang": [[1.209, 3.684, 2.095], [1.209, 3.684, -2.095], [-2.419, 3.684, 0.0]], "atoms_ang": ["Ge 0.000 2.564 0.000", "Te 0.000 8.487 0.000"]}}, "path_r2SCAN": {"columns": ["strain_percent", "stress_GPa", "energy_meV_per_atom", "volume_change_percent", "strain_along_x_percent", "strain_along_y_percent", "the_Ge–Te_bond_that_stretches_most_ang", "gap_eV"], "rows": ["0.0 | 0.01 | 0.0 | 0.0 | 0.0 | 0.0 | 3.297 | 0.59", "1.0 | 0.68 | 0.6 | 0.3 | -0.3 | -0.4 | 3.291 | 0.54", "2.5 | 1.66 | 3.6 | 0.9 | -0.6 | -1.0 | 3.288 | 0.45", "5.0 | 3.22 | 14.1 | 2.1 | -1.2 | -1.6 | 3.299 | 0.29", "7.5 | 4.63 | 30.8 | 3.5 | -1.8 | -1.9 | 3.323 | 0.09", "10.0 | 5.84 | 52.8 | 5.0 | -2.5 | -2.1 | 3.354 | 0.0", "12.5 | 6.83 | 79.2 | 6.5 | -3.3 | -2.0 | 3.393 | 0.0", "15.0 | 7.48 | 108.5 | 8.0 | -4.5 | -1.6 | 3.449 | 0.0", "17.5 | 7.83 | 139.6 | 9.4 | -6.1 | -0.7 | 3.513 | 0.0", "20.0 | 8.04 | 171.7 | 10.8 | -7.8 | 0.4 | 3.584 | 0.0", "22.5 | 7.93 | 203.6 | 11.8 | -9.8 | 1.6 | 3.67 | 0.0", "25.0 | 7.82 | 234.9 | 13.1 | -11.6 | 2.8 | 3.763 | 0.0", "27.5 | 7.47 | 264.9 | 13.4 | -13.7 | 3.5 | 3.862 | 0.0"]}, "tests_of_stability_r2SCAN": {"columns": ["strain_percent", "lowest_phonon", "stiffness_of_the_softest_long_wave_GPa"], "rows": ["2.5 | 1.54 THz at q = (0.25, -0.25, -1) | 3.6", "5.0 | 1.44 THz at q = (0.25, -0.25, -1) | -18.8", "10.0 | 1.58i THz at q = (0, 0.5, 1) | –", "17.5 | 2.29i THz at q = (0, 0.5, 1) | –"]}, "path_PBEsol_strain_percent_and_stress_GPa": "0.0 0.0; 1.0 0.81; 2.5 1.92; 5.0 3.71; 7.5 5.23; 10.0 6.65; 12.5 7.7; 15.0 8.45; 17.5 8.73; 20.0 8.44", "path_RPBE_strain_percent_and_stress_GPa": "0.0 0.0; 1.0 0.55; 2.5 1.37; 5.0 2.66; 7.5 3.84; 10.0 4.86; 12.5 5.64; 15.0 6.12; 17.5 6.49; 20.0 6.58; 22.5 6.49; 25.0 5.72", "at_the_highest_stress_r2SCAN": {"space_group": "Cm (8)", "stresses_xx_yy_zz_yz_xz_xy_GPa_tension_positive": [-0.01, 0.0, 8.04, 0.0, 0.0, 0.0], "bonds_in_the_cell_with_their_lengths_unstrained_and_here_ang": ["2 Ge–Te: 3.30 to 3.58", "2 Ge–Te: 2.82 to 2.98", "1 Ge–Te: 3.30 to 3.45", "1 Ge–Te: 2.82 to 2.71"], "structure": {"cell_ang": [[1.308, 3.76, 2.514], [1.308, 3.76, -2.514], [-2.039, 3.571, 0.0]], "atoms_ang": ["Ge 0.138 2.492 0.000", "Te 0.438 8.599 0.000"]}}, "gaps_there_on_HSE06's_mesh_eV": {"HSE06": 0.0, "r2SCAN": 0.0}, "notes_on_the_results": {"doubts": ["HSE06's estimate is rough, since on its coarser k-mesh the same estimate of r²SCAN's own stress is 10% off."]}, "run_times": ["r²SCAN relaxation of the crystal, in VASP (2 atoms): 570 s on 16 vCPUs (AMD EPYC).", "r²SCAN relaxations along the path, in VASP, 6 runs (2 atoms): 697 to 1,462 s each on 16 vCPUs (AMD EPYC, Intel Xeon).", "r²SCAN single point at the peak, and a trial of moments, in VASP (2 atoms): 1,258 s on 16 vCPUs (AMD EPYC).", "HSE06 single point at the peak, in VASP (2 atoms): 157 s on 32 vCPUs (Intel Xeon).", "r²SCAN single point at the peak, in VASP (2 atoms): 18 s on 16 vCPUs (AMD EPYC).", "r²SCAN phonons and stiffness of the unstrained crystal, in VASP (32 atoms): 3,924 s on 32 vCPUs (AMD EPYC).", "r²SCAN phonons and stiffness of the strained crystal, in VASP, 4 runs (32 atoms): 5,294 to 8,814 s each on 32 vCPUs (AMD EPYC).", "PBEsol relaxation of the crystal, in VASP (2 atoms): 159 s on 16 vCPUs (AMD EPYC).", "PBEsol relaxations along the path, in VASP, 2 runs (2 atoms): 302 to 1,231 s each on 16 vCPUs (AMD EPYC).", "RPBE relaxation of the crystal, in VASP (2 atoms): 196 s on 16 vCPUs (AMD EPYC).", "RPBE relaxations along the path, in VASP, 2 runs (2 atoms): 548 to 1,252 s each on 16 vCPUs (AMD EPYC, Intel Xeon)."]}